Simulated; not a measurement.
{"formula": "RbCmO2", "space_group": "R-3m", "property": "magnetic ground state among collinear orders", "method": {"name": "r²SCAN", "program": "dft", "known_error": "On compounds of Ce, Yb and the actinides in our tests, it told rightly whether a magnet has a net moment or is an antiferromagnet in 29 of 41, and gave moments to 30 of 43 that have no magnetic order."}, "notes": ["The moments are spins alone, and a site's is that within a sphere whose radius is about 0.4 of its atom's shortest bond.", "The values with spin–orbit coupling rest on a further run, with no atom moved and the spins started along c. All the others leave it out.", "Nearly all the compounds of Cm from which the hull is built are copies of like elements' compounds, so a missing competing phase is likelier than usual.", "The gap in r²SCAN is typically 20 to 30% too narrow, by our tests.", "With spin–orbit coupling a gap in r²SCAN is usually too narrow, so it needn't be nearer the real one than the gap without."], "caution": "Some of these results are doubtful; see the notes after them.", "values": {"magnetic_order": "antiferromagnetic", "kind_of_order_is_decided_in_this_method": true, "net_moment_μB_per_formula_unit": 0.0, "site_moments_μB": {"Cm": [6.41, -6.41]}, "with_spin_orbit": {"sizes_of_spin_moments_μB": {"Cm": 6.23}}, "without_it_on_the_same_k_points": {"sizes_of_spin_moments_μB": {"Cm": 6.41}}, "list_of_orders": [{"order": "spins opposed in 2/3 of the Cm–Cm pairs at 3.61 Å, 1/3 at 6.25 Å and 2/3 at 6.87 Å", "energy_meV_per_magnetic_atom": -23}, {"order": "the ground state's order (spins opposed in 2/3 of the Cm–Cm pairs at 3.61 Å, 2/3 at 6.25 Å and 1/3 at 6.87 Å)", "energy_meV_per_magnetic_atom": -23}, {"order": "spins opposed in 2/3 of the Cm–Cm pairs at 3.61 Å, 1/3 at 6.25 Å and 1/3 at 6.87 Å", "energy_meV_per_magnetic_atom": -23}, {"order": "spins opposed in 2/3 of the Cm–Cm pairs at 3.61 Å, 2/3 at 6.25 Å and 2/3 at 6.87 Å", "energy_meV_per_magnetic_atom": -23}, {"order": "parallel spins", "energy_meV_per_magnetic_atom": 0}]}, "structure": {"cell": {"a": 3.604, "c": 19.642}, "sites": [["Rb", "3a", 0, 0, 0], ["Cm", "3b", 0, 0, 0.5], ["O", "6c", 0, 0, 0.2272]], "relaxed_in": "r²SCAN", "starting_structure": "a guess, made by putting other elements into another crystal's structure, with its cell estimated from like compounds, by learned potentials and a fit to DFT's volumes"}, "ground_state": {"method": "r²SCAN", "program": "dft", "energy_above_hull_meV_per_atom": 0}, "notes_on_the_results": {"notes": ["By their coarse meshes of k-points, the list's energies can be several meV off.", "Spins are opposed in 2/3 of the Cm–Cm pairs at 3.60 Å. The spins form alternating (101) layers, 3.1 Å apart.", "This is the lowest state found from seven collinear starts. The list's distances and energies, per Cm, are from rougher runs with fewer k-points, on the structure relaxed from parallel spins. With the two compared states relaxed and with the full k-points, this state lies 23 meV per Cm below parallel spins. The order that is lowest in the list ends 0.2 meV per Cm above this one. The list leaves out further states, from −12.0 up.", "By our own fit to the orders' energies, the Cm–Cm pairs at 3.61 Å favour opposed spins, yet this order has 1/3 of them parallel. So a non-collinear order, which this search leaves out, may be lower."]}}